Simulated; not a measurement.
{"series": "Adsorption of the compounds SiX4 on hydroxylated monoclinic HfO₂(-111), with 2.3 terminal OH and 2.3 bridging OH per nm², beyond DFT", "what_changes": "the ligands", "about": "These values are gathered from the members' own records, and the series may have further members that aren't given here. A pair of members is compared in the methods that have both. The methods disagree on it if two put it in opposite orders, each by more than any stated margin, and it's otherwise too close to tell if one is within that margin. Signs are counted likewise. A percentage is null where the mean size is within the margin. Agreement between methods doesn't show that they're right.", "quantities": [{"quantity": "adsorption energy, in eV", "methods_and_checks": ["Plane-wave PAW DFT, with one adsorbate in a periodic slab's cell. A learned potential proposed the poses, r²SCAN+rVV10 relaxed the best, and the other functionals took its lowest structure, which they relaxed again on metals and left as it was elsewhere, so another form may be lower in them. Each value is for the lowest structure found in which the adsorbate stays whole, counted from the clean slab and the free adsorbate, and is negative for binding. A member that reacted in every start, or in effect in its lowest structure, is missing. Reactions weren't searched for and no barrier was calculated, so a member with no remark on a lower product may be only metastable too. Members can also differ in their cell, as each one's coverage shows, and unlike surfaces in their slab's thickness and in how fully they're ended. The methods beyond DFT are single points on r²SCAN+rVV10's structures. The RPA takes the whole slab and PBEsol's orbitals, and rSE adds renormalised single excitations. A CCSD(T)-corrected value is RPA+rSE's on the slab, or failing that r²SCAN+rVV10's, plus CCSD(T)'s difference from it on a capped cluster."], "members": [{"member": "SiH4", "note": "0.8 per nm²; Si bonded to the surface's O at 1.71 Å; in r²SCAN+rVV10 its class is unchecked against measurements; in RPA+rSE its class is unchecked against measurements", "RPA+rSE": -0.39, "RPA": -0.24, "r²SCAN+rVV10": -0.57, "rev-vdW-DF2": -0.28, "RPBE-D3": -0.11, "HSE06-D3": -0.71, "ωB97M-V": -0.48}, {"member": "SiCl4", "note": "0.8 per nm²; Cl bonded to the surface's Hf at 2.58 Å, hydrogen-bonded; the search also met a lower product of a reaction, at -2.70 eV in r²SCAN+rVV10; in r²SCAN+rVV10 its class is unchecked against measurements; its own record has a doubt; in RPA+rSE its class is unchecked against measurements", "RPA+rSE": -1.27, "RPA": -1.12, "r²SCAN+rVV10": -1.46, "rev-vdW-DF2": -1.08, "RPBE-D3": -0.7, "HSE06-D3": -1.72, "ωB97M-V": -1.51}], "agreement": {"margin": 0.05, "all methods": {"on_each_member's_sign": {"agree": 2, "disagree": 0}, "on_each_pair's_order": {"agree": 1, "disagree": 0}}, "RPA against RPA+rSE": {"on_each_member's_sign": {"agree": 2, "disagree": 0}, "on_each_pair's_order": {"agree": 1, "disagree": 0}, "mean_difference": 0.15, "mean_absolute_difference_as_percent_of_the_mean_size": 18.1, "mean_absolute_difference_in_changes_between_members_as_percent_of_their_mean_size": 0.0}, "r²SCAN+rVV10 against RPA+rSE": {"on_each_member's_sign": {"agree": 2, "disagree": 0}, "on_each_pair's_order": {"agree": 1, "disagree": 0}, "mean_difference": -0.185, "mean_absolute_difference_as_percent_of_the_mean_size": 22.3, "mean_absolute_difference_in_changes_between_members_as_percent_of_their_mean_size": 1.1}, "rev-vdW-DF2 against RPA+rSE": {"on_each_member's_sign": {"agree": 2, "disagree": 0}, "on_each_pair's_order": {"agree": 1, "disagree": 0}, "mean_difference": 0.15, "mean_absolute_difference_as_percent_of_the_mean_size": 18.1, "mean_absolute_difference_in_changes_between_members_as_percent_of_their_mean_size": 9.1}, "RPBE-D3 against RPA+rSE": {"on_each_member's_sign": {"agree": 2, "disagree": 0}, "on_each_pair's_order": {"agree": 1, "disagree": 0}, "mean_difference": 0.425, "mean_absolute_difference_as_percent_of_the_mean_size": 51.2, "mean_absolute_difference_in_changes_between_members_as_percent_of_their_mean_size": 33.0}, "HSE06-D3 against RPA+rSE": {"on_each_member's_sign": {"agree": 2, "disagree": 0}, "on_each_pair's_order": {"agree": 1, "disagree": 0}, "mean_difference": -0.385, "mean_absolute_difference_as_percent_of_the_mean_size": 46.4, "mean_absolute_difference_in_changes_between_members_as_percent_of_their_mean_size": 14.8}, "ωB97M-V against RPA+rSE": {"on_each_member's_sign": {"agree": 2, "disagree": 0}, "on_each_pair's_order": {"agree": 1, "disagree": 0}, "mean_difference": -0.165, "mean_absolute_difference_as_percent_of_the_mean_size": 19.9, "mean_absolute_difference_in_changes_between_members_as_percent_of_their_mean_size": 17.0}}}]}